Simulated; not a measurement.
{"material": "Im-3m Ir₃Ge₇(100) on Fm-3m LiBr(100)", "family": "metals on semiconductors and insulators", "design": {"substrate": "LiBr", "film": "Ir3Ge7", "fit": 1}, "method": "One abrupt interface between two stoichiometric slabs in vacuum, at 0 K, with the film strained to the substrate. Indices are on the axes of each space group's standard setting. Each crystal was relaxed beforehand in r²SCAN+rVV10 in VASP. The learned potential PET-MAD ranked its faces and endings, and with D3 chose the arrangement, and but for magnetic metals and some other magnets set the film's thinning and inner displacements and each slab's far face, which DFT holds as they are. r²SCAN+rVV10 in our DFT code (PAW, 480 eV, dipole correction) relaxed up to 6 Å on each side of the interface, and the same atoms of each slab alone, for up to three pairs of endings. The values are those of the pair with the highest work of separation less the cost of its two cuts, which is the potential's less what the bare slabs gain in DFT. Band edges are those of the unstrained bulk crystals in HSE06, plus any spin–orbit shift from r²SCAN in VASP, lined up by the atoms' potentials in each slab's middle, and followed to the interface along any field there.", "check_against_measurements": {"summary": "The barriers were compared with published measurements on 249 pairs, whatever face was measured and with a pair's two barriers related by its measured gap, and were 0.45 eV off for electrons and 0.53 for holes (root mean square), with the largest misses on wide gaps. Their differences between two substrates under one metal beat predicting none, though for electrons only narrowly without the gaps of over 5 eV, but those between two metals on one substrate didn't: they were 0.44 eV off against 0.38, though 70% of those measured at 0.2 eV or more had the right sign. The works were compared with those of 62 pairs, mostly from liquid drops on ceramics or glass and then raised by 28% (the median by which the solid metals' calculated surface energies exceed their liquids' measured surface tensions), and were 0.76 J/m² too high on average, most of all on nitrides, SiC and diamond, and their differences were worse than predicting none (1.04 against 0.54 J/m²). The dipole is unchecked. Where two metals' barriers were calculated to differ by 0.65 eV or more, the measured difference was typically a third of that, so a ranking of metals is the calculation's, and may not hold in real contacts. The 25 electron barriers that were calculated at 0.6 eV or less, with 1.5 eV or more for holes, were 0.5 eV too low on average. About a fifth of the library was added after this comparison: most of its magnets, ordered alloys and semimetals, every crystal of over 24 atoms, and those with Pr, Nd or a noble gas. Eleven electron barriers with those metals, seven of them Cr's, were then 0.77 eV off, or 0.43 without Cr on BN, which was 2.2 eV too low. Three more were stopped unfinished.", "properties": {"electron barrier": {"bar": "missed, with an error in a change of substrate of 0.63 eV, against a bar of 0.40 and 1.31 for predicting no change", "least_change_taken_as_resolved": "0.65 eV"}, "hole barrier": {"bar": "missed, with an error in a change of substrate of 0.80 eV, against a bar of 0.40 and 1.71 for predicting no change", "least_change_taken_as_resolved": "0.8 eV"}}, "failed": {"a barrier's change between two metals on one substrate": "an error of 0.44 eV, against a bar of 0.40 and 0.38 for predicting no change", "work of separation": "an error in a change of 1.04 J/m², against a bar of 0.45 and 0.54 for predicting no change"}}, "known_limit": "Against measurements of liquid metals on crystals with a gap, this method's works of separation did worse than predicting no change. They are those of ideal, clean faces, and can be many times the measured ones, above all on diamond, SiC and nitrides. Our DFT code often warns that a k-mesh, which is shifted off Γ, lacks the crystal's symmetry. For 107 bulk crystals with that warning, the HSE06 gaps were within 0.1 eV of VASP's. Its effect on the slabs is untested.", "warnings": ["Nothing tests how far the two crystals would react in time, or whether this interface could be grown. Other faces, endings or oxygen contents can give very different values."], "caution": "Some of these results are doubtful; see the notes after them.", "substrate": {"formula": "LiBr", "space_group": "Fm-3m", "lattice_lengths_A": [5.442, 5.442, 5.442], "face": "(100)", "cells_in_the_ending": 1, "outer_planes_before_relaxing": "LiBr, LiBr at 2.7 Å", "on_the_relaxed_bare_face": "each element's outermost atom lies at a depth of 0.0 Å for Br and 0.2 Å for Li", "hse06_gap_eV": 6.13, "r2scan_rvv10_gap_without_spin_orbit_coupling_eV": 5.91, "spin_orbit_coupling_included": true, "bare_ionisation_energy_eV": 7.13, "bare_electron_affinity_eV": 1.0}, "film": {"formula": "Ir3Ge7", "space_group": "Im-3m", "lattice_lengths_A": [8.674, 8.674, 8.674], "face": "(100)", "cells_in_the_ending": 1, "outer_planes_before_relaxing": "Ge, IrGe₄ at 0.7 Å, Ir₄Ge₄ at 2.2 Å (the cut goes through a plane of Ge₂, and leaves it partly filled, with Ge)", "on_the_relaxed_bare_face": "each element's outermost atom lies at a depth of 0.0 Å for Ge and 2.2 Å for Ir", "note": "The lattice lengths are the unstrained crystal's, and the bare levels the strained film's.", "bare_work_function_eV": 4.79}, "fit": "1 cell of Ir₃Ge₇(100) on 5 of LiBr(100), with [010] along [01-3], in 74.0 Å² and 130 atoms; the film is strained by −0.8% and −0.8% in the plane and +0.9% along its normal", "values": {"electron_barrier_eV": 2.9, "hole_barrier_eV": 3.23, "work_of_separation_J_per_m2": 0.41, "shortest_distance_across_A": 2.64, "interface_dipole_eV": 0.89}, "standard_errors": {"work_of_separation_J_per_m2": 0.08, "electron_barrier_eV": 0.07, "hole_barrier_eV": 0.07, "interface_dipole_eV": 0.12, "shortest_distance_across_A": 0.03}, "definitions": {"electron_barrier_eV": "The substrate's conduction edge less the Fermi level.", "hole_barrier_eV": "The Fermi level less the substrate's valence edge.", "work_of_separation_J_per_m2": "The energy to part the interface into two relaxed slabs, with the film still strained.", "shortest_distance_across_A": "The shortest distance between an atom of the substrate and one of the film.", "interface_dipole_eV": "How far joining raises the film's levels against the substrate's, from where a common vacuum level puts them.", "standard_errors": "Rough allowances for tied endings, a field in a slab, charge in r²SCAN's bands or a semimetal's gap on the k-mesh. They aren't statistical, and leave out the method's own error."}, "search": ["the learned potential PET-MAD, with D3's dispersion, relaxed 30 placings of 3 pairs of endings, and has a work of separation of 0.33 J/m² for this one", "LiBr ends, before relaxing and in one cell of its face, in LiBr, LiBr at 2.7 Å", "Ir₃Ge₇ ends, before relaxing and in one cell of its face, in Ge, IrGe₄ at 0.7 Å, Ir₄Ge₄ at 2.2 Å (the cut goes through a plane of Ge₂, and leaves it partly filled, with Ge)"], "other_endings": ["in the same DFT with Ir₃Ge₇ ending in Ge₂, IrGe₄ at 0.7 Å, Ir₄Ge₄ at 2.2 Å, which ranks 0.01 J/m² behind: electron barrier 2.80 eV, hole barrier 3.33 eV, dipole +0.70 eV and work of separation 0.25 J/m², with a bare work function of 4.50 eV for Ir₃Ge₇ and Ir–Br nearest across (its joined cell's furthest atom, of Ge, moved 2.03 Å; less sure, for a rearranged joined cell and a rearranged bare slab)", "in the same DFT with Ir₃Ge₇ ending in IrGe₄, Ir₄Ge₄ at 1.5 Å, IrGe₄ at 2.9 Å, which ranks 0.01 J/m² behind: electron barrier 3.05 eV, hole barrier 3.09 eV, dipole +0.66 eV and work of separation 0.39 J/m², with a bare work function of 4.71 eV for Ir₃Ge₇ and Ir–Br nearest across (its joined cell's furthest atom, of Ge, moved 0.98 Å)", "another pair of endings ties with the first, in this ranking or in the potential's alone, so its values could have come first"], "bonding": "shortest distance across 2.64 Å (Ir–Br, the film's atom first); contacts within 1.17 times their covalent radii and 0.7 Å of both atoms' shortest: Ir–Br 1.4 per nm² at 2.64 Å, Ge–Li 1.4 per nm² at 2.69 Å", "structure": {"cell_A": [[3.848, 7.696, 0.0], [-7.696, 3.848, 0.0], [0.0, 0.0, 46.08]], "symbols": "Li Br Li Br Li Br Li Br Li Br Li Br Li Br Li Br Li Br Li Br Li Br Li Br Li Br Li Br Li Br Li Br Li Br Li Br Li Br Li Br Li Br Li Br Li Br Li Br Li Br Li Br Li Br Li Br Li Br Li Br Li Br Li Br Li Br Li Br Li Br Ge Ge Ge Ge Ge Ir Ir Ir Ir Ir Ge Ge Ge Ge Ir Ge Ge Ge Ge Ge Ge Ge Ge Ge Ge Ir Ir Ir Ir Ir Ge Ge Ge Ge Ir Ge Ge Ge Ge Ge Ge Ge Ge Ge Ge Ir Ir Ir Ir Ir Ge Ge Ge Ge Ir Ge Ge Ge Ge Ge", "substrate_atoms": 70, "positions_from_the_learned_potential_A": [[-3.85, 7.7, 7.2], [-1.92, 5.77, 6.96], [-1.91, 5.78, 9.67], [-3.85, 7.69, 9.76], [-3.85, 3.85, 12.44], [-1.92, 5.77, 12.44], [-1.92, 5.77, 15.16], [-3.85, 3.85, 15.16], [-3.85, 3.85, 17.88], [-1.92, 5.77, 17.88], [-1.91, 5.78, 20.55], [-3.88, 3.88, 20.6], [-3.59, 3.77, 23.14], [-1.94, 5.8, 23.26], [-7.69, 3.85, 7.2], [-1.92, 9.62, 6.96], [-1.91, 9.63, 9.67], [-3.85, 11.54, 9.76], [-3.85, 7.7, 12.44], [-1.92, 9.62, 12.44], [-1.92, 9.62, 15.16], [-3.85, 7.7, 15.16], [-3.85, 7.7, 17.88], [-1.92, 9.62, 17.88], [-1.94, 9.62, 20.55], [-3.9, 7.66, 20.63], [-3.78, 7.81, 23.2], [-1.98, 9.65, 23.24], [0.0, 3.85, 7.2], [-5.77, 5.77, 6.96], [-5.76, 5.78, 9.67], [0.0, 3.84, 9.76], [0.0, 0.0, 12.44], [-5.77, 5.77, 12.44], [-5.77, 5.77, 15.16], [0.0, 0.0, 15.16], [0.0, 0.0, 17.88], [-5.77, 5.77, 17.88], [-5.79, 5.77, 20.37], [-7.67, 3.88, 20.61], [3.78, 7.69, 23.21], [-6.03, 5.84, 24.11], [0.0, 7.7, 7.2], [1.93, 5.77, 6.96], [1.94, 5.78, 9.67], [0.0, 7.69, 9.76], [-0.0, 3.85, 12.44], [1.92, 5.77, 12.44], [1.92, 5.77, 15.16], [-0.0, 3.85, 15.16], [-0.0, 3.85, 17.88], [1.92, 5.77, 17.88], [1.92, 5.78, 20.59], [0.04, 3.81, 20.67], [-0.06, 3.97, 23.32], [1.96, 5.76, 23.35], [-3.85, 3.85, 7.2], [-1.92, 1.92, 6.96], [-1.91, 1.93, 9.67], [-3.85, 3.84, 9.76], [-0.0, 7.7, 12.44], [-1.92, 1.92, 12.44], [-1.92, 1.92, 15.16], [-0.0, 7.7, 15.16], [-0.0, 7.7, 17.88], [-1.92, 1.92, 17.88], [-1.92, 1.93, 20.56], [0.0, 7.69, 20.59], [0.03, 7.7, 23.18], [-1.91, 1.89, 23.28], [-2.23, 3.48, 39.12], [0.34, 5.49, 38.24], [-0.92, 9.18, 38.24], [-2.13, 6.74, 38.23], [1.54, 7.95, 38.24], [-6.06, 5.42, 37.7], [-2.84, 2.25, 36.65], [-1.59, 4.75, 36.66], [-2.9, 8.65, 36.65], [2.31, 6.04, 36.64], [-3.28, 11.0, 37.36], [-5.01, 7.53, 37.34], [-0.49, 2.63, 37.48], [-3.95, 4.36, 37.47], [-6.06, 5.43, 35.2], [-0.94, 9.31, 35.3], [0.35, 5.38, 35.3], [1.67, 8.0, 35.31], [-2.25, 6.69, 35.3], [-4.14, 9.26, 34.56], [-2.22, 3.49, 34.57], [-5.43, 3.52, 33.84], [1.0, 3.48, 33.84], [-0.27, 0.94, 33.84], [-4.17, 6.06, 33.84], [-0.3, 7.35, 33.75], [-4.76, 8.04, 32.38], [-3.52, 10.51, 32.37], [-0.98, 2.88, 32.37], [-3.45, 4.12, 32.37], [-1.25, 5.42, 32.38], [0.67, 9.27, 32.37], [-2.22, 8.31, 32.37], [1.63, 6.39, 32.38], [-0.29, 7.35, 30.98], [1.0, 3.47, 30.89], [-5.45, 3.54, 30.88], [-4.16, 6.07, 30.91], [-0.26, 0.94, 30.84], [-2.19, 3.45, 30.22], [-4.16, 9.27, 30.19], [0.34, 5.4, 29.48], [-0.98, 9.29, 29.47], [-2.23, 6.68, 29.49], [1.65, 7.96, 29.43], [-6.04, 5.49, 29.34], [-2.84, 2.26, 28.13], [-1.61, 4.71, 28.14], [-2.95, 8.6, 28.14], [2.28, 5.98, 28.1], [-3.32, 10.88, 27.2], [-5.13, 7.31, 27.69], [-0.3, 2.45, 27.72], [-4.14, 4.46, 28.09], [-6.01, 5.17, 26.59], [-0.89, 8.86, 26.67], [0.35, 5.24, 26.63], [1.56, 7.92, 26.53], [-2.41, 6.58, 26.61], [-4.19, 3.41, 25.73]], "relaxed_positions_A": [[-3.85, 7.7, 7.2], [-1.92, 5.77, 6.96], [-1.91, 5.78, 9.67], [-3.85, 7.69, 9.76], [-3.85, 3.85, 12.44], [-1.92, 5.77, 12.44], [-1.92, 5.77, 15.16], [-3.85, 3.85, 15.16], [-3.85, 3.85, 17.88], [-1.92, 5.77, 17.88], [-1.91, 5.78, 20.63], [-3.88, 3.88, 20.61], [-3.63, 3.77, 23.17], [-1.94, 5.78, 23.28], [-7.69, 3.85, 7.2], [-1.92, 9.62, 6.96], [-1.91, 9.63, 9.67], [-3.85, 11.54, 9.76], [-3.85, 7.7, 12.44], [-1.92, 9.62, 12.44], [-1.92, 9.62, 15.16], [-3.85, 7.7, 15.16], [-3.85, 7.7, 17.88], [-1.92, 9.62, 17.88], [-1.95, 9.61, 20.62], [-3.91, 7.65, 20.62], [-3.85, 7.73, 23.28], [-2.02, 9.6, 23.23], [0.0, 3.85, 7.2], [-5.77, 5.77, 6.96], [-5.76, 5.78, 9.67], [0.0, 3.84, 9.76], [0.0, 0.0, 12.44], [-5.77, 5.77, 12.44], [-5.77, 5.77, 15.16], [0.0, 0.0, 15.16], [0.0, 0.0, 17.88], [-5.77, 5.77, 17.88], [-5.8, 5.77, 20.43], [-7.67, 3.88, 20.61], [3.83, 7.71, 23.33], [-5.95, 5.87, 24.04], [0.0, 7.7, 7.2], [1.93, 5.77, 6.96], [1.94, 5.78, 9.67], [0.0, 7.69, 9.76], [0.0, 3.85, 12.44], [1.92, 5.77, 12.44], [1.92, 5.77, 15.16], [0.0, 3.85, 15.16], [0.0, 3.85, 17.88], [1.92, 5.77, 17.88], [1.92, 5.78, 20.69], [0.03, 3.82, 20.65], [-0.04, 3.93, 23.39], [1.94, 5.78, 23.36], [-3.85, 3.85, 7.2], [-1.92, 1.92, 6.96], [-1.91, 1.93, 9.67], [-3.85, 3.84, 9.76], [0.0, 7.7, 12.44], [-1.92, 1.92, 12.44], [-1.92, 1.92, 15.16], [0.0, 7.7, 15.16], [0.0, 7.7, 17.88], [-1.92, 1.92, 17.88], [-1.91, 1.91, 20.64], [0.0, 7.7, 20.58], [0.01, 7.71, 23.27], [-1.9, 1.89, 23.31], [-2.21, 3.5, 39.11], [0.35, 5.51, 38.23], [-0.9, 9.2, 38.24], [-2.11, 6.76, 38.22], [1.55, 7.97, 38.23], [-6.05, 5.44, 37.7], [-2.83, 2.27, 36.64], [-1.58, 4.77, 36.65], [-2.88, 8.67, 36.64], [2.32, 6.06, 36.63], [-3.27, 11.02, 37.35], [-5.0, 7.55, 37.33], [-0.48, 2.65, 37.47], [-3.93, 4.38, 37.46], [-6.05, 5.45, 35.19], [-0.93, 9.33, 35.29], [0.37, 5.4, 35.29], [1.68, 8.02, 35.3], [-2.24, 6.71, 35.29], [-4.13, 9.28, 34.55], [-2.21, 3.51, 34.56], [-5.42, 3.54, 33.83], [1.01, 3.5, 33.83], [-0.26, 0.96, 33.83], [-4.15, 6.08, 33.83], [-0.28, 7.37, 33.74], [-4.75, 8.06, 32.37], [-3.51, 10.53, 32.36], [-0.97, 2.9, 32.36], [-3.44, 4.14, 32.37], [-1.24, 5.44, 32.37], [0.68, 9.29, 32.36], [-2.2, 8.33, 32.37], [1.64, 6.41, 32.37], [-0.27, 7.38, 30.97], [1.02, 3.49, 30.88], [-5.43, 3.57, 30.88], [-4.16, 6.09, 30.9], [-0.22, 0.97, 30.85], [-2.19, 3.45, 30.22], [-4.12, 9.3, 30.18], [0.35, 5.43, 29.46], [-0.96, 9.3, 29.44], [-2.2, 6.7, 29.47], [1.68, 7.98, 29.41], [-6.02, 5.51, 29.32], [-2.84, 2.26, 28.1], [-1.6, 4.69, 28.14], [-2.94, 8.61, 28.11], [2.3, 6.0, 28.07], [-3.29, 10.87, 27.15], [-5.13, 7.32, 27.69], [-0.28, 2.46, 27.72], [-4.12, 4.47, 28.07], [-5.99, 5.16, 26.59], [-0.88, 8.79, 26.64], [0.35, 5.23, 26.69], [1.57, 7.95, 26.58], [-2.48, 6.55, 26.65], [-4.26, 3.39, 25.76]], "largest_force_eV_per_A": 0.068}, "notes_on_the_results": {"warnings": ["The joined cell has rearranged, moving an atom of Ge in Ir₃Ge₇ by 2.1 Å, and another search could end elsewhere.", "Alone, the slab of Ir₃Ge₇ has rearranged, moving an atom of Ge by 4.2 Å. Its bare levels are that slab's, and the work is measured against it."]}, "run_times": ["structure search with the learned potential PET-MAD and D3 (130 atoms): 452 s on 16 vCPUs (AMD EPYC).", "r²SCAN+rVV10 potentials and edges of a bulk crystal in our DFT code (2 atoms): 5 s on 16 vCPUs (AMD EPYC).", "HSE06 band edges of a bulk crystal in our DFT code (2 atoms): 5 s on 16 vCPUs (AMD EPYC).", "r²SCAN+rVV10 relaxation of a slab in our DFT code, 7 runs (60 to 130 atoms): 18 to 268 s each on 16 vCPUs (AMD EPYC).", "r²SCAN+rVV10 single point of a slab in our DFT code, 7 runs (60 to 130 atoms): 50 to 271 s each on 16 vCPUs (AMD EPYC)."]}